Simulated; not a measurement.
{"series": "Core-level shifts of As in zinc-blende CdTe", "what_changes": "its site, its partner and the charge", "about": "These values are gathered from the members' own records, and the series may have further members that aren't given here. A pair of members is compared in the methods that have both. The methods disagree on it if two put it in opposite orders, each by more than any stated margin, and it's otherwise too close to tell if one is within that margin. Signs are counted likewise. A percentage is null where the mean size is within the margin. Agreement between methods doesn't show that they're right.", "quantities": [{"quantity": "its As 3d shift, against the line of As_Te(-1) in the same crystal, in eV", "methods_and_checks": ["Each is a ΔSCF shift in VASP, with a whole core hole, on r²SCAN's structure in a cell of 216 sites, and is positive for a higher binding energy. A small v is a vacancy. This method missed its lab check: r²SCAN's shifts of hosts' atoms were a mean 56% off those measured for the same bonds at surfaces, at interfaces and in films, mostly too large at charged defects and too small at neutral ones, and its shifts of guests were 89% off. That of Si–H in silicon had the wrong sign, and no metal's line was checked. This PAW file for As freezes the shallow 3d shell that holds the hole, which can put its shifts off, above all beside O or F. "], "members": [{"member": "Ag_Cd–As_Te(+2)", "note": "The As has 1 Ag at 2.43 Å and 2 Te at 2.69 Å.", "r²SCAN": 2.25, "HSE06": 2.36, "PBEsol": 1.97}, {"member": "As_Te–As_Te(+2), its first As", "note": "The As has 1 As at 2.45 Å and 3 Cd at 2.58 to 2.68 Å.", "r²SCAN": 1.57, "HSE06": 1.62, "PBEsol": 1.41}, {"member": "As_Te–As_Te(+2), its second As", "note": "The As has 1 As at 2.45 Å, 2 Cd at 2.63 to 2.86 Å and 1 Te at 2.71 Å. With the hole the lowest empty level lies only 0.18 eV in PBEsol above the highest filled one, at this k-point. So some charge may have fallen towards that hole, or another final state may lie close by, and this shift is less sure.", "r²SCAN": 2.2, "HSE06": 2.28, "PBEsol": 1.94}, {"member": "As_Te–Cl_Te(0)", "note": "The As has 4 Cd at 2.54 to 2.60 Å.", "r²SCAN": 0.37, "HSE06": 0.37, "PBEsol": 0.34}, {"member": "As_Te–H_i(0)", "note": "The As has 1 H at 1.54 Å and 3 Cd at 2.62 Å.", "r²SCAN": 1.1, "HSE06": 1.12, "PBEsol": 0.92}, {"member": "As_Te–In_Cd(0)", "note": "The As has 1 In at 2.59 Å and 3 Cd at 2.62 to 2.63 Å.", "r²SCAN": 0.66, "HSE06": 0.69, "PBEsol": 0.59}, {"member": "As_Te–P_Te(+2)", "note": "The As has 1 P at 2.34 Å, 2 Cd at 2.65 to 2.85 Å and 1 Te at 2.71 Å. With the hole the lowest empty level lies only 0.17 eV in PBEsol above the highest filled one, at this k-point. So some charge may have fallen towards that hole, or another final state may lie close by, and this shift is less sure.", "r²SCAN": 2.26, "HSE06": 2.33, "PBEsol": 1.99}, {"member": "As_Te–v_Te(+1)", "note": "The As has 4 Cd at 2.54 to 2.61 Å.", "r²SCAN": 0.6, "HSE06": 0.61, "PBEsol": 0.56}], "agreement": {"margin": 0.1, "all methods": {"on_each_member's_sign": {"agree": 8, "disagree": 0}, "on_each_pair's_order": {"agree": 24, "disagree": 0, "too_close_to_tell": 4}}, "HSE06 against r²SCAN": {"on_each_member's_sign": {"agree": 8, "disagree": 0}, "on_each_pair's_order": {"agree": 24, "disagree": 0, "too_close_to_tell": 4}, "mean_difference": 0.0462, "mean_absolute_difference_as_percent_of_the_mean_size": 3.4, "mean_absolute_difference_in_changes_between_members_as_percent_of_their_mean_size": 4.9}, "PBEsol against r²SCAN": {"on_each_member's_sign": {"agree": 8, "disagree": 0}, "on_each_pair's_order": {"agree": 24, "disagree": 0, "too_close_to_tell": 4}, "mean_difference": -0.161, "mean_absolute_difference_as_percent_of_the_mean_size": 11.7, "mean_absolute_difference_in_changes_between_members_as_percent_of_their_mean_size": 13.1}}}]}